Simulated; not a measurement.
{"material": "Pnnm Ti₂Se(010) on Pnma SrY₂O₄(100)", "family": "metals on semiconductors and insulators", "design": {"substrate": "SrY2O4", "film": "Ti2Se", "fit": 1}, "method": "One abrupt interface between two stoichiometric slabs in vacuum, at 0 K, with the film strained to the substrate. Indices are on the axes of each space group's standard setting. Each crystal was relaxed beforehand in r²SCAN+rVV10 in VASP. The learned potential PET-MAD ranked its faces and endings, and with D3 chose the arrangement, and but for magnetic metals and some other magnets set the film's thinning and inner displacements and each slab's far face, which DFT holds as they are. r²SCAN+rVV10 in our DFT code (PAW, 480 eV, dipole correction) relaxed up to 6 Å on each side of the interface, and the same atoms of each slab alone, for up to three pairs of endings. The values are those of the pair with the highest work of separation less the cost of its two cuts, which is the potential's less what the bare slabs gain in DFT. Band edges are those of the unstrained bulk crystals in HSE06, plus any spin–orbit shift from r²SCAN in VASP, lined up by the atoms' potentials in each slab's middle, and followed to the interface along any field there.", "check_against_measurements": {"summary": "The barriers were compared with published measurements on 249 pairs, whatever face was measured and with a pair's two barriers related by its measured gap, and were 0.45 eV off for electrons and 0.53 for holes (root mean square), with the largest misses on wide gaps. Their differences between two substrates under one metal beat predicting none, though for electrons only narrowly without the gaps of over 5 eV, but those between two metals on one substrate didn't: they were 0.44 eV off against 0.38, though 70% of those measured at 0.2 eV or more had the right sign. The works were compared with those of 62 pairs, mostly from liquid drops on ceramics or glass and then raised by 28% (the median by which the solid metals' calculated surface energies exceed their liquids' measured surface tensions), and were 0.76 J/m² too high on average, most of all on nitrides, SiC and diamond, and their differences were worse than predicting none (1.04 against 0.54 J/m²). The dipole is unchecked. Where two metals' barriers were calculated to differ by 0.65 eV or more, the measured difference was typically a third of that, so a ranking of metals is the calculation's, and may not hold in real contacts. The 25 electron barriers that were calculated at 0.6 eV or less, with 1.5 eV or more for holes, were 0.5 eV too low on average. About a fifth of the library was added after this comparison: most of its magnets, ordered alloys and semimetals, every crystal of over 24 atoms, and those with Pr, Nd or a noble gas. Eleven electron barriers with those metals, seven of them Cr's, were then 0.77 eV off, or 0.43 without Cr on BN, which was 2.2 eV too low. Three more were stopped unfinished.", "properties": {"electron barrier": {"bar": "missed, with an error in a change of substrate of 0.63 eV, against a bar of 0.40 and 1.31 for predicting no change", "least_change_taken_as_resolved": "0.65 eV"}, "hole barrier": {"bar": "missed, with an error in a change of substrate of 0.80 eV, against a bar of 0.40 and 1.71 for predicting no change", "least_change_taken_as_resolved": "0.8 eV"}}, "failed": {"a barrier's change between two metals on one substrate": "an error of 0.44 eV, against a bar of 0.40 and 0.38 for predicting no change", "work of separation": "an error in a change of 1.04 J/m², against a bar of 0.45 and 0.54 for predicting no change"}}, "known_limit": "Against measurements of liquid metals on crystals with a gap, this method's works of separation did worse than predicting no change. They are those of ideal, clean faces, and can be many times the measured ones, above all on diamond, SiC and nitrides.", "warnings": ["Only those faces of SrY₂O₄ that have small cells were tried, so it may have one of lower energy.", "Only those faces of Ti₂Se that have small cells were tried, so it may have one of lower energy.", "Nothing tests how far the two crystals would react in time, or whether this interface could be grown. Other faces, endings or oxygen contents can give very different values."], "caution": "Some of these results are doubtful; see the notes after them.", "substrate": {"formula": "SrY2O4", "space_group": "Pnma", "lattice_lengths_A": [10.03, 3.404, 11.889], "face": "(100)", "cells_in_the_ending": 1, "outer_planes_before_relaxing": "Sr, O at 0.4 Å, O at 1.2 Å, Y₂O at 1.7 Å (the cut goes through a plane of Sr₂, and leaves it partly filled, with Sr)", "on_the_relaxed_bare_face": "each element's outermost atom lies at a depth of 0.0 Å for Sr, 0.2 Å for O and 1.4 Å for Y", "hse06_gap_eV": 5.3, "r2scan_rvv10_gap_without_spin_orbit_coupling_eV": 4.25, "spin_orbit_coupling_included": true, "bare_ionisation_energy_eV": 5.04, "bare_electron_affinity_eV": -0.26}, "film": {"formula": "Ti2Se", "space_group": "Pnnm", "lattice_lengths_A": [11.706, 14.487, 3.431], "face": "(010)", "cells_in_the_ending": 1, "outer_planes_before_relaxing": "TiSe, Ti at 0.5 Å, Ti at 0.8 Å, TiSe at 1.3 Å", "on_the_relaxed_bare_face": "each element's outermost atom lies at a depth of 0.0 Å for Se and 0.2 Å for Ti", "note": "The lattice lengths are the unstrained crystal's, and the bare levels the strained film's.", "bare_work_function_eV": 3.74}, "fit": "1 cell of Ti₂Se(010) on 1 of SrY₂O₄(100), with [001] along [010], in 40.5 Å² and 92 atoms; the film is strained by +1.6% and −0.8% in the plane and +0.0% along its normal", "values": {"electron_barrier_eV": 1.87, "hole_barrier_eV": 3.43, "work_of_separation_J_per_m2": 1.61, "shortest_distance_across_A": 1.85, "interface_dipole_eV": 2.13}, "standard_errors": {}, "definitions": {"electron_barrier_eV": "The substrate's conduction edge less the Fermi level.", "hole_barrier_eV": "The Fermi level less the substrate's valence edge.", "work_of_separation_J_per_m2": "The energy to part the interface into two relaxed slabs, with the film still strained.", "shortest_distance_across_A": "The shortest distance between an atom of the substrate and one of the film.", "interface_dipole_eV": "How far joining raises the film's levels against the substrate's, from where a common vacuum level puts them."}, "search": ["the learned potential PET-MAD, with D3's dispersion, relaxed 48 placings of 3 pairs of endings, and has a work of separation of 1.70 J/m² for this one", "SrY₂O₄ ends, before relaxing and in one cell of its face, in Sr, O at 0.4 Å, O at 1.2 Å, Y₂O at 1.7 Å (the cut goes through a plane of Sr₂, and leaves it partly filled, with Sr)", "Ti₂Se ends, before relaxing and in one cell of its face, in TiSe, Ti at 0.5 Å, Ti at 0.8 Å, TiSe at 1.3 Å"], "other_endings": ["in the same DFT with Ti₂Se ending in Se, Ti at 0.6 Å, Ti₂Se at 1.0 Å, Ti at 1.9 Å, which ranks 0.29 J/m² behind: electron barrier 0.63 eV, hole barrier 4.67 eV, dipole +3.66 eV and work of separation 1.34 J/m², with a bare work function of 4.03 eV for Ti₂Se and Ti–O nearest across (its joined cell's furthest atom, of O, moved 1.66 Å; less sure, for a field in a slab and a rearranged joined cell)", "in the same DFT with Ti₂Se ending in Se, Ti at 0.5 Å, Ti at 1.3 Å, Se at 2.1 Å, which ranks 0.33 J/m² behind: electron barrier 1.86 eV, hole barrier 3.44 eV, dipole +2.06 eV and work of separation 1.23 J/m², with a bare work function of 3.67 eV for Ti₂Se and Ti–O nearest across (its joined cell's furthest atom, of O, moved 0.41 Å; less sure, for a field in a slab)"], "bonding": "shortest distance across 1.85 Å (Ti–O, the film's atom first); contacts within 1.17 times their covalent radii and 0.7 Å of both atoms' shortest: Ti–O 2.5 per nm² at 1.85 Å, Se–Sr 2.5 per nm² at 3.16 Å, Ti–Sr 4.9 per nm² at 3.47–3.48 Å", "structure": {"cell_A": [[3.404, 0.0, 0.0], [0.0, 11.888, 0.0], [0.0, 0.0, 48.0]], "symbols": "Sr O O Y Y O O O O Y Y O O Sr Sr O O Y Y O O O O Y Y O O Sr Sr O O Y Y O O O O Y Y O O Sr Sr O O Y Y O O O O Y Y O O Sr Se Ti Se Ti Ti Ti Ti Ti Ti Se Ti Se Ti Se Ti Ti Se Ti Se Ti Se Ti Ti Ti Ti Ti Ti Se Ti Se Ti Se Ti Ti Se Ti", "substrate_atoms": 56, "positions_from_the_learned_potential_A": [[2.56, 1.92, 6.59], [0.85, 3.63, 6.83], [0.85, 0.22, 7.49], [2.55, 4.66, 8.05], [2.55, 10.6, 8.21], [2.55, 6.8, 8.2], [0.85, 9.46, 8.83], [2.55, 2.53, 9.02], [0.85, 4.97, 9.62], [0.85, 1.36, 9.68], [0.85, 7.28, 9.49], [2.55, 11.65, 10.1], [2.55, 8.06, 11.0], [0.85, 10.02, 11.38], [2.55, 4.23, 11.37], [0.85, 2.06, 11.76], [0.85, 5.71, 12.62], [2.55, 1.33, 13.11], [2.55, 7.26, 13.11], [2.55, 10.97, 13.13], [0.85, 8.52, 13.74], [2.55, 3.37, 14.03], [0.85, 0.92, 14.63], [0.85, 4.63, 14.66], [0.85, 10.56, 14.66], [2.55, 6.18, 15.15], [2.55, 9.8, 16.01], [0.85, 7.73, 16.37], [2.55, 1.78, 16.41], [0.85, 3.86, 16.78], [0.85, 0.23, 17.63], [2.55, 4.62, 18.12], [2.55, 10.57, 18.13], [2.55, 6.87, 18.15], [0.85, 9.32, 18.75], [2.55, 2.57, 19.05], [0.85, 5.02, 19.65], [0.85, 1.31, 19.67], [0.85, 7.27, 19.68], [2.55, 11.66, 20.17], [2.55, 8.03, 21.02], [0.85, 10.16, 21.37], [2.55, 4.11, 21.41], [0.85, 2.1, 21.79], [0.85, 5.7, 22.71], [2.55, 1.38, 23.25], [2.55, 7.25, 23.09], [2.55, 10.92, 23.2], [0.85, 8.49, 23.82], [2.55, 3.51, 23.91], [0.85, 0.91, 24.57], [0.85, 4.56, 24.66], [0.85, 10.67, 24.67], [2.55, 6.16, 25.18], [2.55, 9.73, 26.07], [0.85, 7.66, 26.13], [0.84, 5.85, 41.41], [0.84, 8.24, 40.52], [0.84, 10.96, 40.55], [2.54, 1.1, 40.35], [0.84, 3.48, 40.31], [2.55, 6.26, 39.51], [2.54, 9.72, 38.95], [0.84, 0.69, 38.22], [2.55, 3.06, 38.21], [0.85, 4.95, 37.99], [0.84, 7.66, 37.69], [0.85, 10.24, 37.09], [2.55, 5.75, 36.29], [2.55, 1.27, 36.3], [0.84, 3.16, 35.84], [2.55, 9.11, 35.51], [0.85, 7.22, 35.03], [0.85, 11.69, 35.04], [2.55, 4.29, 34.21], [2.55, 1.71, 33.64], [2.55, 10.93, 33.3], [0.85, 9.05, 33.16], [2.55, 6.66, 33.13], [0.84, 3.72, 32.34], [0.84, 0.38, 31.78], [2.55, 9.38, 31.0], [0.84, 6.93, 31.02], [2.55, 5.01, 30.86], [2.54, 2.4, 30.4], [2.55, 11.74, 29.91], [0.84, 4.32, 29.05], [0.84, 8.73, 29.06], [2.55, 6.74, 28.98], [0.84, 0.98, 28.34], [2.54, 2.89, 27.63], [2.55, 10.33, 27.81]], "relaxed_positions_A": [[2.56, 1.92, 6.59], [0.85, 3.63, 6.83], [0.85, 0.22, 7.49], [2.55, 4.66, 8.05], [2.55, 10.6, 8.21], [2.55, 6.8, 8.2], [0.85, 9.46, 8.83], [2.55, 2.53, 9.02], [0.85, 4.97, 9.62], [0.85, 1.36, 9.68], [0.85, 7.28, 9.49], [2.55, 11.65, 10.1], [2.55, 8.06, 11.0], [0.85, 10.02, 11.38], [2.55, 4.23, 11.37], [0.85, 2.06, 11.76], [0.85, 5.71, 12.62], [2.55, 1.33, 13.11], [2.55, 7.26, 13.11], [2.55, 10.97, 13.13], [0.85, 8.52, 13.74], [2.55, 3.37, 14.03], [0.85, 0.92, 14.63], [0.85, 4.63, 14.66], [0.85, 10.56, 14.66], [2.55, 6.18, 15.15], [2.55, 9.8, 16.01], [0.85, 7.73, 16.37], [2.55, 1.78, 16.41], [0.85, 3.86, 16.78], [0.85, 0.23, 17.63], [2.55, 4.62, 18.12], [2.55, 10.57, 18.13], [2.55, 6.87, 18.15], [0.85, 9.32, 18.75], [2.55, 2.57, 19.05], [0.85, 5.02, 19.65], [0.85, 1.31, 19.67], [0.85, 7.27, 19.68], [2.55, 11.66, 20.17], [2.55, 8.04, 21.02], [0.85, 10.15, 21.37], [2.55, 4.1, 21.4], [0.85, 2.11, 21.78], [0.85, 5.71, 22.7], [2.55, 1.38, 23.26], [2.55, 7.26, 23.08], [2.55, 10.93, 23.19], [0.85, 8.5, 23.79], [2.55, 3.52, 23.92], [0.85, 0.9, 24.56], [0.85, 4.6, 24.64], [0.85, 10.67, 24.67], [2.55, 6.18, 25.16], [2.55, 9.74, 26.08], [0.85, 7.69, 26.12], [0.85, 5.81, 41.5], [0.84, 8.2, 40.61], [0.84, 10.92, 40.64], [2.54, 1.07, 40.44], [0.84, 3.44, 40.4], [2.55, 6.23, 39.6], [2.55, 9.69, 39.05], [0.85, 0.65, 38.31], [2.55, 3.03, 38.3], [0.85, 4.92, 38.08], [0.84, 7.63, 37.78], [0.85, 10.2, 37.18], [2.55, 5.72, 36.38], [2.55, 1.24, 36.4], [0.85, 3.13, 35.93], [2.55, 9.07, 35.6], [0.85, 7.19, 35.13], [0.85, 11.66, 35.14], [2.55, 4.25, 34.3], [2.55, 1.68, 33.73], [2.55, 10.9, 33.39], [0.85, 9.01, 33.25], [2.55, 6.62, 33.22], [0.84, 3.72, 32.43], [0.85, 0.33, 31.85], [2.55, 9.34, 31.08], [0.85, 6.94, 31.07], [2.55, 5.01, 30.95], [2.55, 2.37, 30.49], [2.55, 11.69, 29.97], [0.85, 4.32, 29.13], [0.85, 8.72, 29.11], [2.55, 6.68, 28.98], [0.85, 0.97, 28.42], [2.55, 2.83, 27.75], [2.55, 10.27, 27.84]], "largest_force_eV_per_A": 0.042}, "notes_on_the_results": {"warnings": ["The slab of SrY₂O₄ carries a field, by which its levels are put 0.18 eV lower at the interface than in its middle. The values are less sure for that.", "SrY₂O₄'s bare levels, and so the dipole, are those of its partly filled plane, and may be far from a real surface's. So may the line-up, where the crystals hardly bond."]}, "run_times": ["structure search with the learned potential PET-MAD and D3 (92 atoms): 200 s on 16 vCPUs (AMD EPYC).", "r²SCAN+rVV10 potentials and edges of a bulk crystal in our DFT code (28 atoms): 9 s on 16 vCPUs (AMD EPYC).", "HSE06 band edges of a bulk crystal in our DFT code (28 atoms): 7 s on 60 vCPUs (AMD EPYC).", "r²SCAN+rVV10 relaxation of a slab in our DFT code, 6 runs (36 to 92 atoms): 83 to 660 s each on 16 vCPUs (Intel Xeon).", "r²SCAN+rVV10 single point of a slab in our DFT code, 6 runs (36 to 92 atoms): 82 to 628 s each on 16 vCPUs (Intel Xeon).", "r²SCAN+rVV10 relaxation of a slab in our DFT code (92 atoms): 2,968 s on 16 vCPUs (Intel Xeon).", "r²SCAN+rVV10 single point of a slab in our DFT code (92 atoms): 2,897 s on 16 vCPUs (Intel Xeon)."]}